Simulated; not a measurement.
{"material": "P6₃/mmc Mo₂GaC(0001) on P2₁/m ZrS₃(001)", "family": "metals on semiconductors and insulators", "design": {"substrate": "ZrS3", "film": "Mo2GaC", "fit": 1}, "method": "One abrupt interface between two stoichiometric slabs in vacuum, at 0 K, with the film strained to the substrate. Indices are on the axes of each space group's standard setting. Each crystal was relaxed beforehand in r²SCAN+rVV10 in VASP. The learned potential PET-MAD ranked its faces and endings, and with D3 chose the arrangement, and but for magnetic metals and some other magnets set the film's thinning and inner displacements and each slab's far face, which DFT holds as they are. r²SCAN+rVV10 in our DFT code (PAW, 480 eV, dipole correction) relaxed up to 6 Å on each side of the interface, and the same atoms of each slab alone, for up to three pairs of endings. The values are those of the pair with the highest work of separation less the cost of its two cuts, which is the potential's less what the bare slabs gain in DFT. Band edges are those of the unstrained bulk crystals in HSE06, plus any spin–orbit shift from r²SCAN in VASP, lined up by the atoms' potentials in each slab's middle, and followed to the interface along any field there.", "check_against_measurements": {"summary": "The barriers were compared with published measurements on 249 pairs, whatever face was measured and with a pair's two barriers related by its measured gap, and were 0.45 eV off for electrons and 0.53 for holes (root mean square), with the largest misses on wide gaps. Their differences between two substrates under one metal beat predicting none, though for electrons only narrowly without the gaps of over 5 eV, but those between two metals on one substrate didn't: they were 0.44 eV off against 0.38, though 70% of those measured at 0.2 eV or more had the right sign. The works were compared with those of 62 pairs, mostly from liquid drops on ceramics or glass and then raised by 28% (the median by which the solid metals' calculated surface energies exceed their liquids' measured surface tensions), and were 0.76 J/m² too high on average, most of all on nitrides, SiC and diamond, and their differences were worse than predicting none (1.04 against 0.54 J/m²). The dipole is unchecked. Where two metals' barriers were calculated to differ by 0.65 eV or more, the measured difference was typically a third of that, so a ranking of metals is the calculation's, and may not hold in real contacts. The 25 electron barriers that were calculated at 0.6 eV or less, with 1.5 eV or more for holes, were 0.5 eV too low on average. About a fifth of the library was added after this comparison: most of its magnets, ordered alloys and semimetals, every crystal of over 24 atoms, and those with Pr, Nd or a noble gas. Eleven electron barriers with those metals, seven of them Cr's, were then 0.77 eV off, or 0.43 without Cr on BN, which was 2.2 eV too low. Three more were stopped unfinished.", "properties": {"electron barrier": {"bar": "missed, with an error in a change of substrate of 0.63 eV, against a bar of 0.40 and 1.31 for predicting no change", "least_change_taken_as_resolved": "0.65 eV"}, "hole barrier": {"bar": "missed, with an error in a change of substrate of 0.80 eV, against a bar of 0.40 and 1.71 for predicting no change", "least_change_taken_as_resolved": "0.8 eV"}}, "failed": {"a barrier's change between two metals on one substrate": "an error of 0.44 eV, against a bar of 0.40 and 0.38 for predicting no change", "work of separation": "an error in a change of 1.04 J/m², against a bar of 0.45 and 0.54 for predicting no change"}}, "known_limit": "Against measurements of liquid metals on crystals with a gap, this method's works of separation did worse than predicting no change. They are those of ideal, clean faces, and can be many times the measured ones, above all on diamond, SiC and nitrides.", "warnings": ["Nothing tests how far the two crystals would react in time, or whether this interface could be grown. Other faces, endings or oxygen contents can give very different values."], "caution": "Some of these results are doubtful; see the notes after them.", "substrate": {"formula": "ZrS3", "space_group": "P2_1/m", "lattice_lengths_A": [5.143, 3.637, 9.022], "face": "(001)", "cells_in_the_ending": 1, "outer_planes_before_relaxing": "S₂, Zr at 1.6 Å, S at 2.5 Å", "on_the_relaxed_bare_face": "each element's outermost atom lies at a depth of 0.0 Å for S and 1.6 Å for Zr", "hse06_gap_eV": 1.97, "r2scan_rvv10_gap_without_spin_orbit_coupling_eV": 1.43, "spin_orbit_coupling_included": true, "bare_ionisation_energy_eV": 6.6, "bare_electron_affinity_eV": 4.64}, "film": {"formula": "Mo2GaC", "space_group": "P6_3/mmc", "lattice_lengths_A": [3.046, 3.046, 13.104], "face": "(0001)", "cells_in_the_ending": 1, "outer_planes_before_relaxing": "Mo, C at 1.2 Å, Mo at 2.3 Å", "on_the_relaxed_bare_face": "each element's outermost atom lies at a depth of 0.0 Å for Mo, 1.1 Å for C and 4.5 Å for Ga", "note": "The lattice lengths are the unstrained crystal's, and the bare levels the strained film's.", "bare_work_function_eV": 4.81}, "fit": "12 cells of Mo₂GaC(0001) on 5 of ZrS₃(001), with [1-210] along [120], in 93.5 Å² and 216 atoms; the film is strained by −0.5% and −2.5% in the plane and +2.0% along its normal", "values": {"electron_barrier_eV": 0.03, "hole_barrier_eV": 1.94, "work_of_separation_J_per_m2": 2.69, "shortest_distance_across_A": 2.34, "interface_dipole_eV": 0.14}, "standard_errors": {"electron_barrier_eV": 0.2, "hole_barrier_eV": 0.2, "interface_dipole_eV": 0.2}, "definitions": {"electron_barrier_eV": "The substrate's conduction edge less the Fermi level.", "hole_barrier_eV": "The Fermi level less the substrate's valence edge.", "work_of_separation_J_per_m2": "The energy to part the interface into two relaxed slabs, with the film still strained.", "shortest_distance_across_A": "The shortest distance between an atom of the substrate and one of the film.", "interface_dipole_eV": "How far joining raises the film's levels against the substrate's, from where a common vacuum level puts them.", "standard_errors": "Rough allowances for tied endings, a field in a slab, charge in r²SCAN's bands or a semimetal's gap on the k-mesh. They aren't statistical, and leave out the method's own error."}, "search": ["the learned potential PET-MAD, with D3's dispersion, relaxed 32 placings of 2 pairs of endings, and has a work of separation of 3.19 J/m² for this one", "ZrS₃ ends, before relaxing and in one cell of its face, in S₂, Zr at 1.6 Å, S at 2.5 Å", "Mo₂GaC ends, before relaxing and in one cell of its face, in Mo, C at 1.2 Å, Mo at 2.3 Å"], "other_endings": [], "bonding": "shortest distance across 2.34 Å (Mo–S, the film's atom first); contacts within 1.17 times their covalent radii and 0.7 Å of both atoms' shortest: Mo–S 22.5 per nm² at 2.34–2.64 Å", "structure": {"cell_A": [[-7.273, 5.143, 0.0], [-3.637, -10.286, 0.0], [0.0, 0.0, 50.4]], "symbols": "S S Zr S S Zr S S S S Zr S S Zr S S S S Zr S S Zr S S S S Zr S S Zr S S S S Zr S S Zr S S S S Zr S S Zr S S S S Zr S S Zr S S S S Zr S S Zr S S S S Zr S S Zr S S S S Zr S S Zr S S S S Zr S S Zr S S S S Zr S S Zr S S S S Zr S S Zr S S S S Zr S S Zr S S S S Zr S S Zr S S Ga Mo C Mo Ga Mo C Mo Ga Mo C Mo Ga Mo C Mo Ga Mo C Mo Ga Mo C Mo Ga Mo C Mo Ga Mo C Mo Ga Mo C Mo Ga Mo C Mo Ga Mo C Mo Ga Mo C Mo Ga Mo C Mo Ga Mo C Mo Ga Mo C Mo Ga Mo C Mo Ga Mo C Mo Ga Mo C Mo Ga Mo C Mo Ga Mo C Mo Ga Mo C Mo Ga Mo C Mo Ga Mo C Mo Ga Mo C Mo", "substrate_atoms": 120, "positions_from_the_learned_potential_A": [[-6.36, -0.09, 6.73], [-6.37, -3.16, 6.74], [-4.55, -4.2, 8.31], [-4.55, -1.62, 9.22], [-6.37, -4.2, 10.17], [-6.36, -1.63, 11.08], [-4.55, -2.67, 12.64], [-4.55, -0.61, 12.66], [-6.36, -4.06, 15.68], [-6.36, -1.99, 15.7], [-4.55, -3.03, 17.26], [-4.55, -0.46, 18.16], [-6.36, -3.04, 19.13], [-6.36, -0.46, 20.03], [-4.55, -1.5, 21.59], [-4.55, -4.58, 21.61], [-6.36, -2.89, 24.63], [-6.36, -0.83, 24.65], [-4.55, -1.87, 26.21], [-4.61, -4.47, 27.11], [-6.32, -1.89, 28.03], [-6.32, -4.43, 29.08], [-5.0, -0.76, 30.79], [-4.41, -3.11, 30.31], [-10.0, -5.23, 6.73], [-6.37, 1.98, 6.74], [-4.55, 0.95, 8.31], [-8.18, -6.77, 9.22], [-6.37, 0.94, 10.17], [-6.36, 3.52, 11.08], [-4.55, 2.47, 12.64], [-8.18, -5.75, 12.66], [-6.36, 1.09, 15.68], [-6.36, 3.15, 15.7], [-4.55, 2.11, 17.26], [-8.18, -5.6, 18.16], [-6.36, 2.11, 19.13], [-10.0, -5.61, 20.03], [-8.18, -6.65, 21.59], [-4.55, 0.56, 21.61], [-6.36, 2.25, 24.63], [-6.36, 4.31, 24.65], [-8.18, -7.01, 26.21], [-4.46, 0.71, 27.14], [-6.35, 3.31, 28.13], [-6.28, 0.62, 28.93], [-8.14, -5.43, 30.75], [-4.66, 1.97, 30.7], [-2.73, -0.09, 6.73], [-2.73, -3.16, 6.74], [-8.18, 0.95, 8.31], [-0.91, -1.62, 9.22], [-2.73, -4.2, 10.17], [-2.73, -1.63, 11.08], [-8.18, 2.47, 12.64], [-0.91, -0.61, 12.66], [-2.73, -4.06, 15.68], [-2.73, -1.99, 15.7], [-8.18, 2.11, 17.26], [-0.91, -0.46, 18.16], [-2.73, -3.04, 19.13], [-2.73, -0.46, 20.03], [-0.91, -1.5, 21.59], [-8.18, 0.56, 21.61], [-2.73, -2.89, 24.63], [-2.73, -0.83, 24.65], [-0.91, -1.87, 26.21], [-8.15, 0.69, 27.1], [-2.73, -1.86, 28.04], [-2.78, -4.51, 28.89], [-1.47, -1.08, 30.79], [-8.16, 1.64, 30.25], [-6.36, -5.23, 6.73], [-6.37, -8.31, 6.74], [-4.55, -9.34, 8.31], [-4.55, -6.77, 9.22], [-2.73, 0.94, 10.17], [-6.36, -6.77, 11.08], [-4.55, -7.81, 12.64], [-4.55, -5.75, 12.66], [-2.73, 1.09, 15.68], [-6.36, -7.14, 15.7], [-4.55, -8.18, 17.26], [-4.55, -5.6, 18.16], [-6.36, -8.18, 19.13], [-6.36, -5.61, 20.03], [-4.55, -6.65, 21.59], [-0.91, 0.56, 21.61], [-6.36, -8.03, 24.63], [-6.36, -5.97, 24.65], [-4.55, -7.01, 26.21], [-4.55, -9.59, 27.25], [-6.37, -7.04, 28.18], [-2.76, 0.64, 29.06], [-4.4, -5.72, 30.72], [-4.58, -8.59, 30.72], [-2.73, -5.23, 6.73], [-10.01, -3.16, 6.74], [-8.18, -4.2, 8.31], [-8.18, -1.62, 9.22], [-10.0, -4.2, 10.17], [-2.73, -6.77, 11.08], [-8.18, -2.67, 12.64], [-8.18, -0.61, 12.66], [-10.0, -4.06, 15.68], [-2.73, -7.14, 15.7], [-8.18, -3.03, 17.26], [-8.18, -0.46, 18.16], [-10.0, -3.04, 19.13], [-2.73, -5.61, 20.03], [-8.18, -1.5, 21.59], [-8.18, -4.58, 21.61], [-10.0, -2.89, 24.63], [-2.73, -5.97, 24.65], [-8.18, -1.87, 26.21], [-8.15, -4.44, 27.17], [-2.79, -7.04, 28.05], [-9.9, -4.39, 29.01], [-8.2, -0.58, 30.23], [-8.16, -2.89, 30.21], [-7.31, 0.74, 43.67], [-8.33, -0.69, 41.55], [-6.61, -0.83, 40.36], [-7.3, 0.75, 39.15], [-8.31, -0.67, 37.02], [-7.32, 0.71, 34.87], [-6.57, -0.89, 33.62], [-8.32, -0.71, 32.62], [-7.0, 3.74, 43.67], [-8.02, 2.31, 41.55], [-6.3, 2.17, 40.36], [-7.0, 3.75, 39.15], [-8.01, 2.33, 37.02], [-6.98, 3.78, 34.92], [-6.38, 2.19, 33.76], [-8.07, 2.35, 32.53], [-10.34, -3.55, 43.67], [-0.45, 0.16, 41.55], [-9.64, -5.12, 40.36], [-10.33, -3.54, 39.15], [-0.43, 0.18, 37.02], [-10.28, -3.55, 34.91], [-9.63, -5.12, 33.65], [-0.46, 0.19, 32.51], [-2.76, -5.69, 43.67], [-3.78, -7.12, 41.55], [-9.33, -2.12, 40.36], [-2.76, -5.68, 39.15], [-3.76, -7.1, 37.02], [-2.76, -5.67, 34.92], [-9.35, -2.11, 33.69], [-3.82, -7.15, 32.52], [-2.46, -2.69, 43.67], [-3.48, -4.12, 41.55], [-1.76, -4.26, 40.36], [-2.46, -2.68, 39.15], [-3.46, -4.1, 37.02], [-2.49, -2.66, 34.86], [-1.82, -4.24, 33.62], [-3.57, -4.21, 32.39], [-2.15, 0.31, 43.67], [-3.17, -1.12, 41.55], [-1.45, -1.26, 40.36], [-2.15, 0.32, 39.15], [-3.16, -1.1, 37.02], [-2.12, 0.33, 34.91], [-1.45, -1.24, 33.75], [-3.21, -1.02, 32.48], [-5.49, -6.98, 43.67], [-2.87, 1.88, 41.55], [-4.79, -8.54, 40.36], [-5.49, -6.96, 39.15], [-2.86, 1.9, 37.02], [-5.47, -6.96, 34.91], [-4.78, -8.54, 33.74], [-2.87, 1.86, 32.41], [-5.19, -3.98, 43.67], [-6.2, -5.41, 41.55], [-4.48, -5.54, 40.36], [-5.18, -3.96, 39.15], [-6.19, -5.39, 37.02], [-5.18, -3.95, 34.86], [-4.49, -5.54, 33.69], [-6.22, -5.4, 32.36], [-4.88, -0.98, 43.67], [-5.9, -2.41, 41.55], [-4.18, -2.54, 40.36], [-4.88, -0.96, 39.15], [-5.89, -2.39, 37.02], [-4.91, -0.97, 34.91], [-4.21, -2.52, 33.61], [-5.76, -2.49, 32.3], [-4.58, 2.02, 43.67], [-5.6, 0.59, 41.55], [-3.88, 0.46, 40.36], [-4.58, 2.04, 39.15], [-5.58, 0.61, 37.02], [-4.58, 2.06, 34.93], [-3.86, 0.49, 33.73], [-5.53, 0.69, 32.56], [-7.91, -5.26, 43.67], [-5.3, 3.59, 41.55], [-7.21, -6.83, 40.36], [-7.91, -5.25, 39.15], [-5.28, 3.61, 37.02], [-7.91, -5.26, 34.88], [-7.16, -6.84, 33.64], [-5.24, 3.49, 32.53], [-7.61, -2.26, 43.67], [-8.63, -3.69, 41.55], [-6.91, -3.83, 40.36], [-7.61, -2.25, 39.15], [-8.61, -3.67, 37.02], [-7.58, -2.29, 34.87], [-6.9, -3.85, 33.6], [-8.59, -3.7, 32.44]], "relaxed_positions_A": [[-6.36, -0.09, 6.73], [-6.37, -3.16, 6.74], [-4.55, -4.2, 8.31], [-4.55, -1.62, 9.22], [-6.37, -4.2, 10.17], [-6.36, -1.63, 11.08], [-4.55, -2.67, 12.64], [-4.55, -0.61, 12.66], [-6.36, -4.06, 15.68], [-6.36, -1.99, 15.7], [-4.55, -3.03, 17.26], [-4.55, -0.46, 18.16], [-6.36, -3.04, 19.13], [-6.36, -0.46, 20.03], [-4.55, -1.5, 21.59], [-4.55, -4.58, 21.61], [-6.36, -2.89, 24.63], [-6.36, -0.83, 24.65], [-4.55, -1.87, 26.21], [-4.62, -4.46, 27.02], [-6.36, -1.9, 28.07], [-6.27, -4.48, 29.01], [-5.68, -1.02, 31.07], [-4.26, -3.49, 30.23], [-10.0, -5.23, 6.73], [-6.37, 1.98, 6.74], [-4.55, 0.95, 8.31], [-8.18, -6.77, 9.22], [-6.37, 0.94, 10.17], [-6.36, 3.52, 11.08], [-4.55, 2.47, 12.64], [-8.18, -5.75, 12.66], [-6.36, 1.09, 15.68], [-6.36, 3.15, 15.7], [-4.55, 2.11, 17.26], [-8.18, -5.6, 18.16], [-6.36, 2.11, 19.13], [-10.0, -5.61, 20.03], [-8.18, -6.65, 21.59], [-4.55, 0.56, 21.61], [-6.36, 2.25, 24.63], [-6.36, 4.31, 24.65], [-8.18, -7.01, 26.21], [-4.5, 0.68, 27.21], [-6.37, 3.27, 28.13], [-6.26, 0.55, 29.19], [-8.92, -5.84, 30.96], [-4.29, 1.67, 30.47], [-2.73, -0.09, 6.73], [-2.73, -3.16, 6.74], [-8.18, 0.95, 8.31], [-0.91, -1.62, 9.22], [-2.73, -4.2, 10.17], [-2.73, -1.63, 11.08], [-8.18, 2.47, 12.64], [-0.91, -0.61, 12.66], [-2.73, -4.06, 15.68], [-2.73, -1.99, 15.7], [-8.18, 2.11, 17.26], [-0.91, -0.46, 18.16], [-2.73, -3.04, 19.13], [-2.73, -0.46, 20.03], [-0.91, -1.5, 21.59], [-8.18, 0.56, 21.61], [-2.73, -2.89, 24.63], [-2.73, -0.83, 24.65], [-0.91, -1.87, 26.21], [-7.97, 0.7, 27.07], [-2.72, -1.88, 28.02], [-2.65, -4.48, 28.63], [-2.45, -1.11, 31.1], [-8.25, 1.64, 30.41], [-6.36, -5.23, 6.73], [-6.37, -8.31, 6.74], [-4.55, -9.34, 8.31], [-4.55, -6.77, 9.22], [-2.73, 0.94, 10.17], [-6.36, -6.77, 11.08], [-4.55, -7.81, 12.64], [-4.55, -5.75, 12.66], [-2.73, 1.09, 15.68], [-6.36, -7.14, 15.7], [-4.55, -8.18, 17.26], [-4.55, -5.6, 18.16], [-6.36, -8.18, 19.13], [-6.36, -5.61, 20.03], [-4.55, -6.65, 21.59], [-0.91, 0.56, 21.61], [-6.36, -8.03, 24.63], [-6.36, -5.97, 24.65], [-4.55, -7.01, 26.21], [-4.46, -9.59, 27.17], [-6.34, -7.02, 28.11], [-2.63, 0.58, 29.0], [-5.51, -5.82, 31.08], [-4.3, -8.78, 30.72], [-2.73, -5.23, 6.73], [-10.01, -3.16, 6.74], [-8.18, -4.2, 8.31], [-8.18, -1.62, 9.22], [-10.0, -4.2, 10.17], [-2.73, -6.77, 11.08], [-8.18, -2.67, 12.64], [-8.18, -0.61, 12.66], [-10.0, -4.06, 15.68], [-2.73, -7.14, 15.7], [-8.18, -3.03, 17.26], [-8.18, -0.46, 18.16], [-10.0, -3.04, 19.13], [-2.73, -5.61, 20.03], [-8.18, -1.5, 21.59], [-8.18, -4.58, 21.61], [-10.0, -2.89, 24.63], [-2.73, -5.97, 24.65], [-8.18, -1.87, 26.21], [-8.11, -4.44, 27.12], [-2.77, -7.04, 28.08], [-9.82, -4.48, 29.0], [-8.54, -0.52, 30.38], [-8.05, -3.09, 30.52], [-8.21, 0.62, 43.91], [-9.23, -0.81, 41.8], [-7.51, -0.95, 40.61], [-8.21, 0.63, 39.39], [-9.21, -0.79, 37.27], [-8.23, 0.66, 35.14], [-7.5, -0.96, 33.99], [-9.17, -0.77, 32.77], [-7.91, 3.62, 43.91], [-8.93, 2.19, 41.8], [-7.21, 2.05, 40.61], [-7.9, 3.63, 39.39], [-8.91, 2.21, 37.27], [-7.93, 3.62, 35.16], [-7.25, 2.06, 33.93], [-8.92, 2.18, 32.7], [-11.24, -3.67, 43.91], [-1.35, 0.04, 41.8], [-10.54, -5.23, 40.61], [-11.24, -3.65, 39.39], [-1.33, 0.06, 37.27], [-11.19, -3.61, 35.19], [-10.54, -5.22, 33.98], [-1.29, 0.18, 32.72], [-3.66, -5.81, 43.91], [-4.68, -7.24, 41.8], [-10.24, -2.23, 40.61], [-3.66, -5.8, 39.39], [-4.67, -7.22, 37.27], [-3.69, -5.82, 35.09], [-10.22, -2.23, 33.85], [-4.65, -7.35, 32.7], [-3.36, -2.81, 43.91], [-4.38, -4.24, 41.8], [-2.66, -4.38, 40.61], [-3.36, -2.8, 39.39], [-4.36, -4.22, 37.27], [-3.36, -2.82, 35.17], [-2.68, -4.36, 33.88], [-4.38, -4.23, 32.61], [-3.06, 0.19, 43.91], [-4.08, -1.24, 41.8], [-2.36, -1.38, 40.61], [-3.06, 0.2, 39.39], [-4.06, -1.22, 37.27], [-3.03, 0.16, 35.17], [-2.33, -1.38, 33.96], [-4.13, -1.24, 32.83], [-6.39, -7.09, 43.91], [-3.77, 1.76, 41.8], [-5.69, -8.66, 40.61], [-6.39, -7.08, 39.39], [-3.76, 1.78, 37.27], [-6.34, -7.04, 35.16], [-5.67, -8.66, 33.99], [-3.82, 1.75, 32.88], [-6.09, -4.09, 43.91], [-7.11, -5.53, 41.8], [-5.39, -5.66, 40.61], [-6.09, -4.08, 39.39], [-7.09, -5.51, 37.27], [-6.11, -4.11, 35.07], [-5.37, -5.66, 33.87], [-7.2, -5.61, 32.74], [-5.79, -1.09, 43.91], [-6.8, -2.53, 41.8], [-5.08, -2.66, 40.61], [-5.78, -1.08, 39.39], [-6.79, -2.51, 37.27], [-5.8, -1.12, 35.22], [-5.07, -2.71, 33.94], [-6.76, -2.44, 32.72], [-5.48, 1.91, 43.91], [-6.5, 0.47, 41.8], [-4.78, 0.34, 40.61], [-5.48, 1.92, 39.39], [-6.49, 0.49, 37.27], [-5.52, 1.89, 35.19], [-4.78, 0.32, 34.04], [-6.44, 0.44, 32.86], [-8.82, -5.38, 43.91], [-6.2, 3.47, 41.8], [-8.11, -6.95, 40.61], [-8.81, -5.37, 39.39], [-6.18, 3.49, 37.27], [-8.8, -5.31, 35.18], [-8.1, -6.95, 34.07], [-6.15, 3.49, 32.9], [-8.51, -2.38, 43.91], [-9.53, -3.81, 41.8], [-7.81, -3.95, 40.61], [-8.51, -2.37, 39.39], [-9.52, -3.79, 37.27], [-8.53, -2.45, 35.08], [-7.85, -3.95, 33.79], [-9.59, -3.95, 32.43]], "largest_force_eV_per_A": 0.066}, "notes_on_the_results": {"warnings": ["The Fermi level has reached r²SCAN's own conduction band, whose carriers hold it back, so the barriers are less sure. The edges are read just behind the relaxed atoms.", "The joined cell has rearranged, moving an atom of S in ZrS₃ by 1.8 Å, and another search could end elsewhere.", "The crystals have begun to react or mix, and the values include that. These atoms have lost at least half of their shortest bonds to their own crystal, and are bonded to the other: 7 S of ZrS₃ (from S to Mo)."]}, "run_times": ["structure search with the learned potential PET-MAD and D3 (216 atoms): 508 s on 16 vCPUs (AMD EPYC).", "r²SCAN+rVV10 potentials and edges of a bulk crystal in our DFT code (8 atoms): 8 s on 16 vCPUs (AMD EPYC).", "HSE06 band edges of a bulk crystal in our DFT code (8 atoms): 9 s on 16 vCPUs (AMD EPYC).", "r²SCAN+rVV10 relaxation of a slab in our DFT code, 4 runs (96 to 216 atoms): 46 to 1,902 s each on 16 vCPUs (AMD EPYC, Intel Xeon).", "r²SCAN+rVV10 single point of a slab in our DFT code (216 atoms): 227 s on 60 vCPUs (AMD EPYC).", "r²SCAN+rVV10 single point of a slab in our DFT code, 2 runs (96 to 120 atoms): 49 to 72 s each on 16 vCPUs (AMD EPYC, Intel Xeon)."]}